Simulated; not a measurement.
{"series": "The slip by [0 0 1] on (0 1 0) in C49 crystals", "what_changes": "the crystal", "about": "These values are gathered from the members' own records, and the series may have further members that aren't given here. A pair of members is compared in the methods that have both. The methods disagree on it if two put it in opposite orders, each by more than any stated margin, and it's otherwise too close to tell if one is within that margin. Signs are counted likewise. A percentage is null where the mean size is within the margin. Agreement between methods doesn't show that they're right.", "quantities": [{"quantity": "the highest energy on the straight path, in mJ/m²", "methods_and_checks": ["r²SCAN relaxed a member in the DFT code, with plane waves and PAW, and any other functional is a single point on that structure, scaled to its own volume but for HSE06 and TASK. The energy of slip hasn't been checked against measurements."], "members": [{"member": "TiSi2", "r2SCAN": 2317.0, "PBEsol": 2501.0, "RPBE": 2077.0, "LDA": 2583.0}, {"member": "ZrSi2", "r2SCAN": 2121.0, "PBEsol": 2388.0, "RPBE": 1973.0, "LDA": 2451.0}, {"member": "HfSi2", "r2SCAN": 1970.0, "PBEsol": 2220.0, "RPBE": 1775.0, "LDA": 2308.0}], "agreement": {"margin": 5.0, "all methods": {"on_each_member's_sign": {"agree": 3, "disagree": 0}, "on_each_pair's_order": {"agree": 3, "disagree": 0}}, "PBEsol against r2SCAN": {"on_each_member's_sign": {"agree": 3, "disagree": 0}, "on_each_pair's_order": {"agree": 3, "disagree": 0}, "mean_difference": 234.0, "mean_absolute_difference_as_percent_of_the_mean_size": 10.9, "mean_absolute_difference_in_changes_between_members_as_percent_of_their_mean_size": 23.9}, "RPBE against r2SCAN": {"on_each_member's_sign": {"agree": 3, "disagree": 0}, "on_each_pair's_order": {"agree": 3, "disagree": 0}, "mean_difference": -194.0, "mean_absolute_difference_as_percent_of_the_mean_size": 9.1, "mean_absolute_difference_in_changes_between_members_as_percent_of_their_mean_size": 26.5}, "LDA against r2SCAN": {"on_each_member's_sign": {"agree": 3, "disagree": 0}, "on_each_pair's_order": {"agree": 3, "disagree": 0}, "mean_difference": 311.0, "mean_absolute_difference_as_percent_of_the_mean_size": 14.6, "mean_absolute_difference_in_changes_between_members_as_percent_of_their_mean_size": 20.7}}}]}